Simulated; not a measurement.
{"property": "nucleation of a metal on a surface: a small cluster, flat against heaped", "metal": "Nb", "atoms": 3, "substrate": "bare monoclinic HfO₂(-111)", "series": ["Nb clusters on bare monoclinic HfO₂(-111), by the number of atoms", "Clusters of 3 atoms on bare monoclinic HfO₂(-111), by the metal", "Clusters of 3 Nb atoms, by the substrate"], "slab": "The slab was cut from the bulk crystal, with 3 trilayers, of which the lowest is held. Its back is bare and relaxed. Its cell has 108 atoms.", "method": "Plane-wave PAW DFT, with a dipole correction, a 2×2 k-mesh and 0.03 eV of Gaussian smearing, from which the energies are extrapolated to none. r²SCAN+rVV10 (cutoff 570 eV) chose the structures. PBEsol (510 eV) and rev-vdW-DF2 (510 eV) relaxed those again wherever they give a value, with no wider search. All are on r²SCAN+rVV10's lattice. In the DFT code each final energy had a search for lower electronic states with collinear spins, which doesn't try every magnetic order. There is no spin–orbit, zero-point or thermal term, and no vibrations were calculated. The free atom is in each method's lowest state, which needn't be the real atom's.", "search": "The learned potentials PET-MAD-S v1.6.0 and PET-OMat-S v1.0.0 (with D3) and a third one relaxed 390 random, grown and altered starts, and any that split or came within 4.3 Å of its periodic image was dropped. r²SCAN+rVV10 at 450 eV on a 1×1 k-mesh shifted off Γ began to relax 19 of their low structures, and went on with 6, of which 3 had the full settings. A potential also chose some of the relaxations' steps, but every structure here ends on DFT's own forces (at most 0.06 eV/Å, or 0.08 in the other relaxed methods).", "definitions": "A cluster is heaped if an atom sits on top of others, or stands over 1.2 Å above one and clearly further from the slab, so an upright one counts. Any other is called flat, and can be tilted, puckered or even three-dimensional. Either may be a saddle. One under which a bond of the slab has parted counts apart, as reacted. Reactions, alloying and defects weren't searched for. But for their difference, the energies are of the lower of flat and heaped, and a positive binding is a gain.", "known_errors": "This method missed our own marks against measurements. In r²SCAN+rVV10, dimers' binding on metals had a median error of 47% (0.09 eV; always guessing the measured median gives 34%), too strong in 6 of 14, with the right sign in 10 of 11 changes over 0.1 eV. Lone atoms' binding, nearly all on metals, had a median error of 26% (0.53 eV; always guessing the measured median gives 15%), too strong in 21 of 26, with the right sign in 48 of 62 changes over 0.1 eV. Whether the flat cluster of six is the lower gave the observed wetting in 50 of 59 pairs, and wrongly said 'wets' in 9 and 'does not wet' in 0, while guessing that metals alone are wetted gets 50. No nitride, silica or passivated face was among these. A search of twice the effort from another seed, on 25 random pairs of this sort, ended over 0.1 eV lower for 8 of 129 structures and as much higher for 1 (by at most 1.2 eV, or 11% of that one's binding against free atoms). It found 6 forms that the first hadn't, and missed 3. With a denser mesh (and a metal one layer thicker) or a wider sheet, the binding per atom of 12 clusters of four against free atoms moved by at most 0.09 eV (2%). Heaped less flat moved by at most 0.11 eV (10% of its mean size), but for one case whose new search missed the lowest heap, by 2.0 eV.", "doubts": ["Some of these results are doubtful; see the notes after them."], "energies_eV": {"heaped less flat, for the whole cluster (positive if flat is lower)": {"r²SCAN+rVV10": 2.09, "PBEsol": 2.07, "rev-vdW-DF2": 1.94}, "binding per atom, against lone adatoms": {"r²SCAN+rVV10": 1.77, "PBEsol": 2.26, "rev-vdW-DF2": 2.16}, "binding of the last atom, against a lone adatom": {"r²SCAN+rVV10": 2.79, "PBEsol": 3.55, "rev-vdW-DF2": 3.36}, "energy per atom over the bulk metal": {"r²SCAN+rVV10": 2.24, "PBEsol": 2.33, "rev-vdW-DF2": 2.25}, "binding per atom, against free atoms": {"r²SCAN+rVV10": 4.52, "PBEsol": 5.37, "rev-vdW-DF2": 5.1}}, "agreement_on_the_sign": {"heaped less flat, for the whole cluster (positive if flat is lower)": "all 3 methods agree", "binding per atom, against lone adatoms": "all 3 methods agree"}, "changes_of_form": ["Of the heaped structures that r²SCAN+rVV10 followed, 3 became flat. So the one that is given may be barely stable, or a saddle."], "structures_in_r²SCAN+rVV10": {"surface_cell_ang": [[11.87, 0.0], [-4.94, 11.03]], "flat": {"shape": "planar", "raised_atoms": 0, "distances_between_neighbours_ang": [2.34, 2.58, 2.75], "each_atom's_nearest_in_the_slab_ang": ["O 2.17, O 2.35", "O 2.25", "O 2.18, O 2.21"], "heights_over_the_clean_slab's_highest_atom_but_H_ang": [0.97, 1.3, 0.77], "largest_move_of_a_slab_atom_but_H_ang": 0.26, "bader_charge_e": 0.97, "atoms'_Hirshfeld_moments_muB": [0.2, 0.7, 0.0], "moment_of_the_cell_muB": 1.0, "highest_filled_and_lowest_empty_level_on_the_mesh_from_the_vacuum_eV": [-3.8, -2.88], "binding_within_the_cluster_lifted_off_and_frozen_eV": 6.53, "binding_of_that_frozen_cluster_to_the_slab_eV": 7.02, "distance_to_its_periodic_image_ang": 9.7, "atoms_from_its_middle_ang": ["Nb -0.95 -1.13 -0.05", "Nb 1.26 -0.42 0.29", "Nb -0.32 1.55 -0.24"], "nearest_slab_atoms_ang": ["O -1.38 -1.03 -2.17", "O -0.64 1.41 -2.39", "O -0.47 3.64 -0.93", "O 2.55 -0.89 -1.50", "O -1.05 -3.29 -0.95", "Hf 0.60 -0.38 -2.43", "Hf 0.76 2.99 -2.52", "Hf -2.73 -2.67 -1.98", "Hf -2.62 0.77 -2.11", "O -3.81 -0.83 -1.47", "O -3.16 2.88 -1.54"]}, "heaped": {"shape": "planar", "raised_atoms": 1, "distances_between_neighbours_ang": [2.19, 2.55, 2.67], "each_atom's_nearest_in_the_slab_ang": ["O 2.01, O 2.22", "O 2.13", "O 3.20"], "heights_over_the_clean_slab's_highest_atom_but_H_ang": [1.04, 1.52, 2.37], "largest_move_of_a_slab_atom_but_H_ang": 0.25, "bader_charge_e": 0.68, "atoms'_Hirshfeld_moments_muB": [-0.3, 0.2, 0.7], "moment_of_the_cell_muB": 1.0, "highest_filled_and_lowest_empty_level_on_the_mesh_from_the_vacuum_eV": [-3.7, -2.87], "binding_within_the_cluster_lifted_off_and_frozen_eV": 6.88, "binding_of_that_frozen_cluster_to_the_slab_eV": 4.58, "distance_to_its_periodic_image_ang": 9.5, "atoms_from_its_middle_ang": ["Nb 1.46 -0.06 -0.60", "Nb -0.94 1.01 -0.12", "Nb -0.52 -0.96 0.73"], "nearest_slab_atoms_ang": ["O 1.50 -1.80 -1.61", "O -1.43 0.81 -2.18", "O 1.02 0.54 -2.70", "Hf -0.38 -1.11 -2.54", "Hf -0.14 2.45 -2.74", "Hf 3.00 1.17 -3.03"]}}, "lone_adatom": {"binding_against_the_free_atom_eV": {"r²SCAN+rVV10": 2.75, "PBEsol": 3.11, "rev-vdW-DF2": 2.94}, "in_r²SCAN+rVV10": {"each_atom's_nearest_in_the_slab_ang": ["O 2.03, O 2.15"], "heights_over_the_clean_slab's_highest_atom_but_H_ang": [0.73], "largest_move_of_a_slab_atom_but_H_ang": 0.31, "bader_charge_e": 0.51, "atoms'_Hirshfeld_moments_muB": [2.3], "moment_of_the_cell_muB": 3.0, "highest_filled_and_lowest_empty_level_on_the_mesh_from_the_vacuum_eV": [-3.82, -2.62]}}, "free_atom's_unpaired_electrons": {"r²SCAN+rVV10": 5.0, "PBEsol": 5.0, "rev-vdW-DF2": 5.0, "HSE06+D3(BJ)": 5.0}, "bulk_metal_cohesive_energy_eV": {"r²SCAN+rVV10": 6.76, "PBEsol": 7.7, "rev-vdW-DF2": 7.34}, "clean_slab_in_r²SCAN+rVV10": {"band_edges_from_the_vacuum_on_a_2x2_mesh_through_Gamma_eV": [-6.84, -2.35]}, "other_runs": "Those of the lone adatom, the clean slab and the other references are in this pair's record of two atoms, and each smaller cluster's in its own.", "notes_on_the_results": {"doubts": ["With 1 Nb a reacted structure lies lower in r²SCAN+rVV10, so the intact ones that the energies use are only metastable.", "The program questioned the state or energy of the free atom in PBEsol (fractionally_occupied_shell) and the free atom in rev-vdW-DF2 (fractionally_occupied_shell)."]}, "run_times": ["relaxations with a learned potential, and not DFT, 4 runs (111 atoms): 2 to 8 s each on one shared H100.", "search for a cluster's structures on the learned potential PET-MAD-S v1.6.0 (111 atoms): 770 s on 8 vCPUs (Intel Xeon).", "search for a cluster's structures on the learned potential PET-OMat-S v1.0.0 (111 atoms): 511 s on 8 vCPUs (Intel Xeon).", "r²SCAN+rVV10 points of a first look at a cluster, in the DFT code, 8 runs (111 atoms): 559 to 1,161 s each on 8 vCPUs (AMD EPYC, AMD EPYC 9755, Intel Xeon).", "r²SCAN+rVV10 points of a first look at a cluster (first steps chosen on PET-MAD-S v1.6.0, corrected to them), in the DFT code, 7 runs (111 atoms): 506 to 2,737 s each on 8 vCPUs (AMD EPYC, AMD EPYC 9755, Intel Xeon).", "r²SCAN+rVV10 points of a first look at a cluster (first steps chosen on PET-OMat-S v1.0.0, corrected to them), in the DFT code, 4 runs (111 atoms): 808 to 3,257 s each on 8 vCPUs (AMD EPYC 9755, Intel Xeon).", "r²SCAN+rVV10 points that relax a cluster (first steps chosen on PET-OMat-S v1.0.0, corrected to them), in the DFT code, 3 runs (111 atoms): 353 to 6,256 s each on 8 vCPUs (AMD EPYC, Intel Xeon).", "r²SCAN+rVV10 points that relax a cluster, in the DFT code, 2 runs (111 atoms): 1,924 to 3,165 s each on 8 vCPUs (Intel Xeon).", "r²SCAN+rVV10 points that relax a cluster (first steps chosen on PET-MAD-S v1.6.0, corrected to them), in the DFT code (111 atoms): 1,869 s on 8 vCPUs (Intel Xeon).", "r²SCAN+rVV10 points that relax a cluster, with the search for lower states (first steps chosen on PET-OMat-S v1.0.0, corrected to them), in the DFT code, 2 runs (111 atoms): 3,103 to 5,392 s each on 16 vCPUs (Intel Xeon).", "r²SCAN+rVV10 points that relax a cluster, with the search for lower states, in the DFT code (111 atoms): 1,153 s on 16 vCPUs (AMD EPYC).", "PBEsol points that relax a cluster, with the search for lower states (first steps chosen on PET-OMat-S v1.0.0, corrected to them), in the DFT code (111 atoms): 610 s on 16 vCPUs (AMD EPYC).", "rev-vdW-DF2 points that relax a cluster, with the search for lower states (first steps chosen on PET-OMat-S v1.0.0, corrected to them), in the DFT code (111 atoms): 763 s on 16 vCPUs (Intel Xeon).", "r²SCAN+rVV10 single points of a cluster lifted off its slab, with the search for lower states, in the DFT code, 2 runs (3 atoms): 226 to 335 s each on 8 vCPUs (AMD EPYC 9755, Intel Xeon).", "PBEsol points that relax a cluster, with the search for lower states, in the DFT code (111 atoms): 1,864 s on 16 vCPUs (Intel Xeon).", "rev-vdW-DF2 points that relax a cluster, with the search for lower states, in the DFT code (111 atoms): 988 s on 16 vCPUs (AMD EPYC)."]}